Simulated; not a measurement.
{"material": "Fm-3m CaTe(100) on P-3m1 HfS₂(0001)", "family": "junctions of semiconductors and insulators", "design": {"substrate": "HfS2", "film": "CaTe", "fit": 1}, "method": "One abrupt interface between two stoichiometric slabs in vacuum, at 0 K, with the film strained to the substrate. Indices are on the axes of each space group's standard setting. Each crystal was relaxed beforehand in r²SCAN+rVV10 in VASP. The learned potential PET-MAD ranked its faces and endings, and with D3 chose the arrangement, and but for magnetic metals and some other magnets set the film's thinning and inner displacements and each slab's far face, which DFT holds as they are. r²SCAN+rVV10 in our DFT code (PAW, 480 eV, dipole correction) relaxed up to 6 Å on each side of the interface, and the same atoms of each slab alone, for up to three pairs of endings. The values are those of the pair with the highest work of separation less the cost of its two cuts, which is the potential's less what the bare slabs gain in DFT. Band edges are those of the unstrained bulk crystals in HSE06, plus any spin–orbit shift from r²SCAN in VASP, lined up by the atoms' potentials in each slab's middle, and followed to the interface along any field there.", "check_against_measurements": {"summary": "The valence offsets were compared with published measurements on 103 pairs, whatever face was measured, and the conduction offsets on 40, many of them derived from measured gaps. They were 0.91 and 0.93 eV off (root mean square). Half of the valence offsets were within 0.38 eV, but 19 missed by over 1 eV, and the worst by 3.9 eV. Sorted afterwards, those with a face that is said to be made neutral by a partly filled plane, or with a warning of a field, did no better than predicting no change, and those with a gap of over 6 eV were about 1.2 eV off. The work and the dipole are unchecked. About a fifth of the library was added after this comparison: most of its magnets, ordered alloys and semimetals, every crystal of over 24 atoms, and those with Pr, Nd or a noble gas.", "properties": {"valence offset": {"bar": "missed, with a mean error in a change of 0.92 eV, against a bar of 0.35 and 1.76 for predicting no change", "least_change_taken_as_resolved": "0.95 eV"}, "conduction offset": {"bar": "missed, with a mean error in a change of 0.70 eV, against a bar of 0.35 and 1.42 for predicting no change", "least_change_taken_as_resolved": "0.95 eV"}}}, "known_limit": "Our DFT code often warns that a k-mesh, which is shifted off Γ, lacks the crystal's symmetry. For 107 bulk crystals with that warning, the HSE06 gaps were within 0.1 eV of VASP's. Its effect on the slabs is untested.", "warnings": ["Nothing tests how far the two crystals would react in time, or whether this interface could be grown. Other faces, endings or oxygen contents can give very different values."], "caution": "Some of these results are doubtful; see the notes after them.", "substrate": {"formula": "HfS2", "space_group": "P-3m1", "lattice_lengths_A": [3.63, 3.63, 5.885], "face": "(0001)", "cells_in_the_ending": 1, "outer_planes_before_relaxing": "S, Hf at 1.4 Å, S at 2.9 Å", "on_the_relaxed_bare_face": "each element's outermost atom lies at a depth of 0.0 Å for S and 1.4 Å for Hf", "hse06_gap_eV": 1.85, "r2scan_rvv10_gap_without_spin_orbit_coupling_eV": 1.33, "spin_orbit_coupling_included": true, "bare_ionisation_energy_eV": 6.81, "bare_electron_affinity_eV": 4.96}, "film": {"formula": "CaTe", "space_group": "Fm-3m", "lattice_lengths_A": [6.36, 6.36, 6.36], "face": "(100)", "cells_in_the_ending": 1, "outer_planes_before_relaxing": "CaTe, CaTe at 3.2 Å", "on_the_relaxed_bare_face": "each element's outermost atom lies at a depth of 0.0 Å for Te and 0.2 Å for Ca", "note": "The lattice lengths are the unstrained crystal's, and the bare levels the strained film's.", "hse06_gap_eV": 2.02, "r2scan_rvv10_gap_without_spin_orbit_coupling_eV": 1.9, "spin_orbit_coupling_included": true, "bare_ionisation_energy_eV": 4.6, "bare_electron_affinity_eV": 2.58}, "fit": "3 cells of CaTe(100) on 5 of HfS₂(0001), with [001] along [1-100], in 57.1 Å² and 96 atoms; the film is strained by −1.1% and −4.9% in the plane and +1.1% along its normal", "values": {"valence_offset_eV": 1.84, "conduction_offset_eV": 2.02, "work_of_separation_J_per_m2": 0.28, "shortest_distance_across_A": 3.26, "interface_dipole_eV": -0.37, "alignment": "staggered (type II), with the lower conduction edge in HfS₂ and the higher valence edge in CaTe"}, "standard_errors": {"valence_offset_eV": 0.2, "conduction_offset_eV": 0.2, "interface_dipole_eV": 0.2}, "definitions": {"valence_offset_eV": "The film's valence edge less the substrate's.", "conduction_offset_eV": "The film's conduction edge less the substrate's.", "work_of_separation_J_per_m2": "The energy to part the interface into two relaxed slabs, with the film still strained.", "shortest_distance_across_A": "The shortest distance between an atom of the substrate and one of the film.", "interface_dipole_eV": "How far joining raises the film's levels against the substrate's, from where a common vacuum level puts them.", "standard_errors": "Rough allowances for tied endings, a field in a slab, charge in r²SCAN's bands or a semimetal's gap on the k-mesh. They aren't statistical, and leave out the method's own error."}, "search": ["the learned potential PET-MAD, with D3's dispersion, relaxed 32 placings, and has a work of separation of 0.45 J/m² for this one", "HfS₂ ends, before relaxing and in one cell of its face, in S, Hf at 1.4 Å, S at 2.9 Å", "CaTe ends, before relaxing and in one cell of its face, in CaTe, CaTe at 3.2 Å"], "other_endings": [], "bonding": "shortest distance across 3.26 Å (Ca–S, the film's atom first); contacts within 1.17 times their covalent radii and 0.7 Å of both atoms' shortest: Ca–S 1.8 per nm² at 3.26 Å", "structure": {"cell_A": [[0.0, 6.287, 0.0], [-9.075, -3.144, 0.0], [0.0, 0.0, 53.76]], "symbols": "S Hf S S Hf S S Hf S S Hf S S Hf S S Hf S S Hf S S Hf S S Hf S S Hf S S Hf S S Hf S S Hf S S Hf S S Hf S S Hf S S Hf S S Hf S S Hf S S Hf S Ca Te Ca Te Ca Te Ca Te Ca Te Ca Te Ca Te Ca Te Ca Te Ca Te Ca Te Ca Te Ca Te Ca Te Ca Te Ca Te Ca Te Ca Te", "substrate_atoms": 60, "positions_from_the_learned_potential_A": [[-5.45, 1.04, 6.95], [-7.27, -0.01, 8.39], [-7.26, 2.09, 9.82], [-5.44, 1.05, 12.83], [-7.26, 0.0, 14.27], [-7.26, 2.1, 15.7], [-5.44, 1.05, 18.72], [-7.26, 0.0, 20.15], [-7.26, 2.1, 21.59], [-5.47, 1.05, 24.52], [-7.23, 0.01, 26.0], [-7.19, 2.11, 27.47], [-1.82, 1.04, 6.95], [-3.64, -0.01, 8.39], [-3.63, 2.09, 9.82], [-1.81, 1.05, 12.83], [-3.63, 0.0, 14.27], [-3.63, 2.1, 15.7], [-1.81, 1.05, 18.72], [-3.63, 0.0, 20.15], [-3.63, 2.1, 21.59], [-1.76, 1.06, 24.58], [-3.63, 0.02, 25.92], [-3.66, 2.11, 27.38], [-3.63, 4.18, 6.95], [-5.45, 3.13, 8.39], [-5.45, -1.06, 9.82], [-3.63, 4.19, 12.83], [-5.44, 3.14, 14.27], [-5.44, -1.05, 15.7], [-3.63, 4.19, 18.72], [-5.44, 3.14, 20.15], [-5.44, -1.05, 21.59], [-3.59, 4.2, 24.52], [-5.43, 3.17, 25.91], [-5.41, -1.04, 27.38], [-7.26, -2.1, 6.95], [-0.01, 6.27, 8.39], [-0.0, 2.09, 9.82], [-7.26, -2.1, 12.83], [0.0, 0.0, 14.27], [-0.0, 2.1, 15.7], [-7.26, -2.1, 18.72], [0.0, 0.0, 20.15], [-0.0, 2.1, 21.59], [-7.31, -2.08, 24.58], [-9.07, 3.14, 26.06], [-9.07, -1.04, 27.51], [-0.0, 4.18, 6.95], [-1.82, 3.13, 8.39], [-1.82, 5.23, 9.82], [-0.0, 4.19, 12.83], [-1.81, 3.14, 14.27], [-1.81, 5.24, 15.7], [-0.0, 4.19, 18.72], [-1.81, 3.14, 20.15], [-1.81, 5.24, 21.59], [-9.07, 1.06, 24.62], [-1.83, 3.15, 26.01], [-1.86, 5.25, 27.47], [-6.01, -1.55, 46.62], [-6.01, 1.59, 46.81], [-6.01, 1.59, 43.56], [-6.01, -1.55, 43.5], [-6.02, -1.56, 40.33], [-6.02, 1.59, 40.33], [-6.02, 1.59, 37.11], [-6.02, -1.56, 37.11], [-6.02, -1.56, 33.88], [-6.02, 1.59, 33.92], [-6.03, 1.6, 30.6], [-6.02, -1.56, 30.76], [-2.99, 1.59, 46.62], [-2.98, 4.73, 46.81], [-2.99, 4.73, 43.56], [-2.99, 1.59, 43.5], [-2.99, 1.59, 40.33], [-2.99, 4.73, 40.33], [-2.99, 4.73, 37.11], [-2.99, 1.59, 37.11], [-2.99, 1.58, 33.88], [-2.99, 4.73, 33.92], [-2.98, 4.74, 30.58], [-2.99, 1.59, 30.76], [-9.04, 1.59, 46.62], [-9.03, -1.55, 46.81], [-9.04, -1.55, 43.56], [-9.04, 1.59, 43.5], [-9.04, 1.59, 40.33], [-9.04, -1.56, 40.33], [-9.04, -1.56, 37.11], [-9.04, 1.59, 37.11], [-9.04, 1.59, 33.88], [-9.04, -1.55, 33.93], [-9.04, -1.53, 30.63], [-9.04, 1.6, 30.77]], "relaxed_positions_A": [[-5.45, 1.04, 6.95], [-7.27, -0.01, 8.39], [-7.26, 2.09, 9.82], [-5.44, 1.05, 12.83], [-7.26, 0.0, 14.27], [-7.26, 2.1, 15.7], [-5.44, 1.05, 18.72], [-7.26, 0.0, 20.15], [-7.26, 2.1, 21.59], [-5.47, 1.05, 24.52], [-7.24, 0.0, 26.0], [-7.21, 2.1, 27.46], [-1.82, 1.04, 6.95], [-3.64, -0.01, 8.39], [-3.63, 2.09, 9.82], [-1.81, 1.05, 12.83], [-3.63, 0.0, 14.27], [-3.63, 2.1, 15.7], [-1.81, 1.05, 18.72], [-3.63, 0.0, 20.15], [-3.63, 2.1, 21.59], [-1.77, 1.05, 24.58], [-3.64, 0.02, 25.94], [-3.65, 2.1, 27.38], [-3.63, 4.18, 6.95], [-5.45, 3.13, 8.39], [-5.45, -1.06, 9.82], [-3.63, 4.19, 12.83], [-5.44, 3.14, 14.27], [-5.44, -1.05, 15.7], [-3.63, 4.19, 18.72], [-5.44, 3.14, 20.15], [-5.44, -1.05, 21.59], [-3.6, 4.19, 24.52], [-5.43, 3.16, 25.93], [-5.42, -1.04, 27.38], [-7.26, -2.1, 6.95], [-0.01, 6.27, 8.39], [-0.0, 2.09, 9.82], [-7.26, -2.1, 12.83], [0.0, 0.0, 14.27], [0.0, 2.1, 15.7], [-7.26, -2.1, 18.72], [0.0, 0.0, 20.15], [0.0, 2.1, 21.59], [-7.3, -2.09, 24.57], [-9.07, 3.14, 26.06], [-9.07, -1.04, 27.5], [-0.0, 4.18, 6.95], [-1.82, 3.13, 8.39], [-1.82, 5.23, 9.82], [0.0, 4.19, 12.83], [-1.81, 3.14, 14.27], [-1.81, 5.24, 15.7], [0.0, 4.19, 18.72], [-1.81, 3.14, 20.15], [-1.81, 5.24, 21.59], [-9.07, 1.06, 24.6], [-1.82, 3.15, 26.01], [-1.85, 5.24, 27.46], [-6.01, -1.54, 46.65], [-6.01, 1.6, 46.84], [-6.01, 1.6, 43.59], [-6.01, -1.54, 43.53], [-6.02, -1.55, 40.36], [-6.02, 1.6, 40.36], [-6.02, 1.6, 37.14], [-6.02, -1.55, 37.14], [-6.02, -1.55, 33.93], [-6.01, 1.6, 33.96], [-6.03, 1.6, 30.79], [-6.01, -1.55, 30.74], [-2.98, 1.6, 46.65], [-2.98, 4.74, 46.84], [-2.99, 4.74, 43.59], [-2.99, 1.6, 43.53], [-2.99, 1.6, 40.36], [-2.99, 4.74, 40.36], [-2.99, 4.74, 37.14], [-2.99, 1.6, 37.14], [-2.99, 1.6, 33.93], [-2.99, 4.74, 33.95], [-2.97, 4.75, 30.79], [-2.99, 1.59, 30.74], [-9.03, 1.6, 46.65], [-9.03, -1.54, 46.84], [-9.04, -1.54, 43.59], [-9.04, 1.6, 43.53], [-9.04, 1.6, 40.36], [-9.04, -1.55, 40.36], [-9.04, -1.55, 37.14], [-9.04, 1.6, 37.14], [-9.04, 1.6, 33.92], [-9.04, -1.55, 33.94], [-9.04, -1.53, 30.73], [-9.04, 1.61, 30.74]], "largest_force_eV_per_A": 0.028}, "notes_on_the_results": {"warnings": ["In the slab of CaTe, the elements' potentials have shifted from the bulk's by amounts that differ by 0.25 eV, and their mean places its edges.", "In r²SCAN's narrower gaps the two crystals' bands overlap, so charge that passes between them may make the offsets too small."]}, "run_times": ["structure search with the learned potential PET-MAD and D3 (96 atoms): 108 s on 16 vCPUs (AMD EPYC).", "r²SCAN+rVV10 potentials and edges of a bulk crystal in our DFT code, 2 runs (2 to 3 atoms): 4 to 5 s each on 16 vCPUs (AMD EPYC).", "HSE06 band edges of a bulk crystal in our DFT code, 2 runs (2 to 3 atoms): 4 to 8 s each on 16 vCPUs (AMD EPYC).", "r²SCAN+rVV10 relaxation of a slab in our DFT code, 3 runs (36 to 96 atoms): 33 to 564 s each on 16 vCPUs (AMD EPYC, Intel Xeon).", "r²SCAN+rVV10 single point of a slab in our DFT code, 3 runs (36 to 96 atoms): 28 to 219 s each on 16 vCPUs (AMD EPYC, Intel Xeon)."]}